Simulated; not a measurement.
{"formula": "Cs2PdAt6", "space_group": "Fm-3m", "property": "electric field gradients and quadrupole couplings", "method": {"name": "r²SCAN+rVV10", "program": "dft", "known_error": "In our tests on 74 crystals, 83 quadrupole couplings of various elements lay typically 10% from the measured ones, and within 25% four times in five, though small ones can be far off."}, "notes": ["The gradients are for atoms at rest. Vzz is the tensor's principal value of largest size.", "Spin–orbit coupling is left out, which can move the gradients at and beside At. In our tests it moved some heavy elements' by next to nothing, and Bi's in Bi₂Se₃ by over half.", "We haven't compared a gradient at At with measurement, so the known error doesn't cover it.", "The remaining notes are on the crystal's structure and ground state.", "Nearly all the compounds of At from which the hull is built are copies of like elements' compounds, so a missing competing phase is likelier than usual.", "Spin–orbit coupling, left out unless a result names it, is strong in At. In our r²SCAN tests it raised four astatides' formation energies by 0.2 eV per At atom, lowered KAtF₄'s by as much, and narrowed the astatides' gaps by up to 0.9 eV."], "values": {"sites": {"Cs": {"Vzz_1e21_V_per_m2": 0.0}, "Pd": {"Vzz_1e21_V_per_m2": 0.0}, "At": {"Vzz_1e21_V_per_m2": 156, "asymmetry": 0.0, "Vzz_axis": "along ⟨100⟩ (towards a neighbouring Pd)"}}}, "structure": {"cell": {"a": 11.502}, "sites": [["Cs", "8c", 0.25, 0.25, 0.25], ["Pd", "4a", 0, 0, 0], ["At", "24e", 0.2442, 0, 0]], "relaxed_in": "r²SCAN+rVV10", "starting_structure": "a guess, made by putting other elements into another crystal's structure, with its cell estimated from like compounds, by learned potentials and a fit to DFT's volumes"}, "ground_state": {"method": "r²SCAN+rVV10", "program": "dft", "energy_above_hull_meV_per_atom": 0, "magnetic_order": "none"}, "notes_on_the_results": {"notes": ["Among the atoms of At, Vzz lies along 3 different directions.", "By Löwdin's projections, At's p orbital along the axis of Vzz holds 1.44 electrons, and the two across it 1.84 each on average. These counts move charge from anions to cations, so they compare only between sites with like neighbours, and to about 0.03 electron. In our tests such counts followed large changes of a gradient, but not always those of about 10%."]}, "run_times": {"this_property": ["r²SCAN+rVV10 single point with electric field gradients (9 atoms, 10×10×10 k-mesh): 29 s on 16 vCPUs (Intel Xeon).", "r²SCAN+rVV10 single point with electric field gradients (9 atoms, 8×8×8 k-mesh): 60 s on 4 vCPUs (Intel Xeon).", "r²SCAN+rVV10 single point (9 atoms, 6×6×6 k-mesh): 58 s on 4 vCPUs (Intel Xeon).", "Together these used 16 vCPU-minutes."]}}